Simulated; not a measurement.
{"material": "R-3m Bi(01-12) on F-43m NbRuSb(110)", "family": "metals on semiconductors and insulators", "design": {"substrate": "NbRuSb", "film": "Bi", "fit": 1}, "method": "One abrupt interface between two stoichiometric slabs in vacuum, at 0 K, with the film strained to the substrate. Indices are on the axes of each space group's standard setting. Each crystal was relaxed beforehand in r²SCAN+rVV10 in VASP. The learned potential PET-MAD ranked its faces and endings, and with D3 chose the arrangement, and but for magnetic metals and some other magnets set the film's thinning and inner displacements and each slab's far face, which DFT holds as they are. r²SCAN+rVV10 in our DFT code (PAW, 480 eV, dipole correction) relaxed up to 6 Å on each side of the interface, and the same atoms of each slab alone, for up to three pairs of endings. The values are those of the pair with the highest work of separation less the cost of its two cuts, which is the potential's less what the bare slabs gain in DFT. Band edges are those of the unstrained bulk crystals in HSE06, plus any spin–orbit shift from r²SCAN in VASP, lined up by the atoms' potentials in each slab's middle, and followed to the interface along any field there.", "check_against_measurements": {"summary": "The barriers were compared with published measurements on 249 pairs, whatever face was measured and with a pair's two barriers related by its measured gap, and were 0.45 eV off for electrons and 0.53 for holes (root mean square), with the largest misses on wide gaps. Their differences between two substrates under one metal beat predicting none, though for electrons only narrowly without the gaps of over 5 eV, but those between two metals on one substrate didn't: they were 0.44 eV off against 0.38, though 70% of those measured at 0.2 eV or more had the right sign. The works were compared with those of 62 pairs, mostly from liquid drops on ceramics or glass and then raised by 28% (the median by which the solid metals' calculated surface energies exceed their liquids' measured surface tensions), and were 0.76 J/m² too high on average, most of all on nitrides, SiC and diamond, and their differences were worse than predicting none (1.04 against 0.54 J/m²). The dipole is unchecked. Where two metals' barriers were calculated to differ by 0.65 eV or more, the measured difference was typically a third of that, so a ranking of metals is the calculation's, and may not hold in real contacts. The 25 electron barriers that were calculated at 0.6 eV or less, with 1.5 eV or more for holes, were 0.5 eV too low on average. About a fifth of the library was added after this comparison: most of its magnets, ordered alloys and semimetals, every crystal of over 24 atoms, and those with Pr, Nd or a noble gas. Eleven electron barriers with those metals, seven of them Cr's, were then 0.77 eV off, or 0.43 without Cr on BN, which was 2.2 eV too low. Three more were stopped unfinished.", "properties": {"electron barrier": {"bar": "missed, with an error in a change of substrate of 0.63 eV, against a bar of 0.40 and 1.31 for predicting no change", "least_change_taken_as_resolved": "0.65 eV"}, "hole barrier": {"bar": "missed, with an error in a change of substrate of 0.80 eV, against a bar of 0.40 and 1.71 for predicting no change", "least_change_taken_as_resolved": "0.8 eV"}}, "failed": {"a barrier's change between two metals on one substrate": "an error of 0.44 eV, against a bar of 0.40 and 0.38 for predicting no change", "work of separation": "an error in a change of 1.04 J/m², against a bar of 0.45 and 0.54 for predicting no change"}}, "known_limit": "Against measurements of liquid metals on crystals with a gap, this method's works of separation did worse than predicting no change. They are those of ideal, clean faces, and can be many times the measured ones, above all on diamond, SiC and nitrides. Our DFT code often warns that a k-mesh, which is shifted off Γ, lacks the crystal's symmetry. For 107 bulk crystals with that warning, the HSE06 gaps were within 0.1 eV of VASP's. Its effect on the slabs is untested.", "warnings": ["So thin a slab of Bi(01-12) tends to pair its four planes into two bilayers, and then lacks the bulk's interior.", "Nothing tests how far the two crystals would react in time, or whether this interface could be grown. Other faces, endings or oxygen contents can give very different values."], "caution": "Some of these results are doubtful; see the notes after them.", "substrate": {"formula": "NbRuSb", "space_group": "F-43m", "lattice_lengths_A": [6.15, 6.15, 6.15], "face": "(110)", "cells_in_the_ending": 1, "outer_planes_before_relaxing": "NbRuSb, NbRuSb at 2.2 Å", "on_the_relaxed_bare_face": "each element's outermost atom lies at a depth of 0.0 Å for Sb, 0.4 Å for Ru and 0.4 Å for Nb", "hse06_gap_eV": 0.99, "r2scan_rvv10_gap_without_spin_orbit_coupling_eV": 0.56, "spin_orbit_coupling_included": true, "bare_ionisation_energy_eV": 4.67, "bare_electron_affinity_eV": 3.68}, "film": {"formula": "Bi", "space_group": "R-3m", "lattice_lengths_A": [4.524, 4.524, 12.052], "face": "(01-12)", "cells_in_the_ending": 1, "outer_planes_before_relaxing": "Bi₂, Bi₂ at 3.4 Å", "note": "The lattice lengths are the unstrained crystal's, and the bare levels the strained film's.", "bare_work_function_eV": 3.83}, "fit": "4 cells of Bi(01-12) on 3 of NbRuSb(110), with [2-1-10] along [1-10], in 80.2 Å² and 131 atoms; the film is strained by −3.7% and −3.9% in the plane and +2.0% along its normal", "values": {"electron_barrier_eV": 0.29, "hole_barrier_eV": 0.7, "work_of_separation_J_per_m2": 1.55, "shortest_distance_across_A": 2.71, "interface_dipole_eV": -0.14}, "standard_errors": {"electron_barrier_eV": 0.05, "hole_barrier_eV": 0.05, "interface_dipole_eV": 0.05}, "definitions": {"electron_barrier_eV": "The substrate's conduction edge less the Fermi level.", "hole_barrier_eV": "The Fermi level less the substrate's valence edge.", "work_of_separation_J_per_m2": "The energy to part the interface into two relaxed slabs, with the film still strained.", "shortest_distance_across_A": "The shortest distance between an atom of the substrate and one of the film.", "interface_dipole_eV": "How far joining raises the film's levels against the substrate's, from where a common vacuum level puts them.", "standard_errors": "Rough allowances for tied endings, a field in a slab, charge in r²SCAN's bands or a semimetal's gap on the k-mesh. They aren't statistical, and leave out the method's own error."}, "search": ["the learned potential PET-MAD, with D3's dispersion, relaxed 32 placings, and has a work of separation of 1.64 J/m² for this one", "NbRuSb ends, before relaxing and in one cell of its face, in NbRuSb, NbRuSb at 2.2 Å", "Bi ends, before relaxing and in one cell of its face, in Bi₂, Bi₂ at 3.4 Å"], "other_endings": [], "bonding": "shortest distance across 2.71 Å (Bi–Ru, the film's atom first); contacts within 1.17 times their covalent radii and 0.7 Å of both atoms' shortest: Bi–Ru 5.0 per nm² at 2.71–3.01 Å, Bi–Sb 2.5 per nm² at 2.98–3.26 Å, Bi–Nb 10.0 per nm² at 3.00–3.38 Å", "structure": {"cell_A": [[4.349, 0.0, 0.0], [0.0, 18.45, 0.0], [0.0, 0.0, 50.4]], "symbols": "Nb Ru Sb Nb Ru Sb Nb Ru Sb Nb Ru Sb Nb Ru Sb Nb Ru Sb Nb Ru Sb Nb Ru Sb Nb Ru Sb Nb Ru Sb Nb Ru Sb Nb Ru Sb Nb Ru Sb Nb Ru Sb Nb Ru Sb Nb Ru Sb Nb Ru Sb Nb Ru Sb Nb Ru Sb Nb Ru Sb Nb Ru Sb Nb Ru Sb Nb Ru Sb Nb Ru Sb Nb Ru Sb Nb Ru Sb Nb Ru Sb Nb Ru Sb Nb Ru Sb Nb Ru Sb Nb Ru Sb Nb Ru Sb Nb Ru Sb Bi Bi Bi Bi Bi Bi Bi Bi Bi Bi Bi Bi Bi Bi Bi Bi Bi Bi Bi Bi Bi Bi Bi Bi Bi Bi Bi Bi Bi Bi Bi Bi", "substrate_atoms": 99, "positions_from_the_learned_potential_A": [[4.35, 0.06, 7.94], [2.18, 1.54, 7.97], [4.35, 3.19, 7.66], [2.17, 3.06, 9.91], [0.0, 4.67, 9.97], [2.17, 18.44, 10.04], [0.0, 0.01, 12.18], [2.17, 1.54, 12.18], [4.35, 3.08, 12.13], [2.17, 3.07, 14.32], [0.0, 4.61, 14.32], [2.17, 0.0, 14.32], [0.0, 0.0, 16.5], [2.17, 1.54, 16.5], [0.0, 3.07, 16.5], [2.17, 3.07, 18.67], [0.0, 4.61, 18.67], [2.17, 0.0, 18.67], [0.0, 0.0, 20.85], [2.17, 1.54, 20.85], [0.0, 3.07, 20.85], [2.17, 3.07, 23.02], [0.0, 4.61, 23.02], [2.17, 0.0, 23.02], [0.0, 18.44, 25.18], [2.17, 1.53, 25.17], [4.35, 3.06, 25.17], [2.17, 3.08, 27.31], [4.35, 4.64, 27.31], [2.18, 18.44, 27.33], [0.0, 0.07, 29.49], [2.17, 1.53, 29.42], [4.35, 3.11, 29.51], [4.35, 6.2, 7.94], [2.18, 7.69, 7.97], [4.35, 9.34, 7.66], [2.17, 9.21, 9.91], [0.0, 10.82, 9.97], [2.17, 6.14, 10.04], [0.0, 6.16, 12.18], [2.17, 7.69, 12.18], [4.35, 9.23, 12.13], [2.17, 9.22, 14.32], [0.0, 10.76, 14.32], [2.17, 6.15, 14.32], [0.0, 6.15, 16.5], [2.17, 7.69, 16.5], [0.0, 9.22, 16.5], [2.17, 9.22, 18.67], [0.0, 10.76, 18.67], [2.17, 6.15, 18.67], [0.0, 6.15, 20.85], [2.17, 7.69, 20.85], [0.0, 9.22, 20.85], [2.17, 9.22, 23.02], [0.0, 10.76, 23.02], [2.17, 6.15, 23.02], [0.0, 6.17, 25.16], [2.17, 7.7, 25.18], [4.35, 9.23, 25.2], [2.17, 9.2, 27.4], [4.35, 10.74, 27.4], [2.17, 6.14, 27.3], [4.35, 6.11, 29.42], [2.17, 7.57, 29.55], [4.35, 9.18, 29.54], [4.35, 12.35, 7.94], [2.18, 13.84, 7.97], [4.35, 15.49, 7.66], [2.17, 15.36, 9.91], [0.0, 16.97, 9.97], [2.17, 12.29, 10.04], [0.0, 12.31, 12.18], [2.17, 13.84, 12.18], [4.35, 15.38, 12.13], [2.17, 15.37, 14.32], [0.0, 16.91, 14.32], [2.17, 12.3, 14.32], [0.0, 12.3, 16.5], [2.17, 13.84, 16.5], [0.0, 15.37, 16.5], [2.17, 15.37, 18.67], [0.0, 16.91, 18.67], [2.17, 12.3, 18.67], [0.0, 12.3, 20.85], [2.17, 13.84, 20.85], [0.0, 15.37, 20.85], [2.17, 15.37, 23.02], [0.0, 16.91, 23.02], [2.17, 12.3, 23.02], [0.0, 12.29, 25.2], [2.18, 13.83, 25.18], [0.0, 15.37, 25.2], [2.17, 15.38, 27.35], [0.0, 16.93, 27.37], [2.17, 12.26, 27.34], [4.35, 12.33, 29.54], [2.17, 13.79, 29.43], [4.35, 15.35, 29.5], [0.0, 10.68, 42.74], [2.17, 13.24, 42.3], [2.18, 13.08, 39.25], [0.0, 10.97, 39.5], [0.02, 10.88, 36.32], [2.18, 13.21, 35.67], [2.17, 13.3, 32.12], [4.34, 11.11, 32.28], [0.0, 6.06, 42.74], [2.17, 8.62, 42.3], [2.18, 8.47, 39.25], [0.0, 6.36, 39.5], [0.03, 6.28, 36.3], [2.18, 8.69, 35.85], [2.16, 8.43, 32.26], [4.33, 6.45, 33.19], [0.0, 1.45, 42.74], [2.17, 4.01, 42.3], [2.18, 3.86, 39.25], [0.0, 1.75, 39.5], [0.01, 1.02, 36.15], [2.19, 3.88, 35.81], [2.16, 5.03, 31.25], [0.02, 2.91, 33.72], [0.0, 15.29, 42.74], [2.17, 17.85, 42.3], [2.18, 17.7, 39.25], [0.0, 15.59, 39.5], [0.01, 15.35, 36.34], [2.18, 17.48, 35.15], [2.18, 0.77, 32.06], [0.0, 16.97, 32.07]], "relaxed_positions_A": [[4.35, 0.06, 7.94], [2.18, 1.54, 7.97], [4.35, 3.19, 7.66], [2.17, 3.06, 9.91], [0.0, 4.67, 9.97], [2.17, 18.44, 10.04], [0.0, 0.01, 12.18], [2.17, 1.54, 12.18], [4.35, 3.08, 12.13], [2.17, 3.07, 14.32], [0.0, 4.61, 14.32], [2.17, 0.0, 14.32], [0.0, 0.0, 16.5], [2.17, 1.54, 16.5], [0.0, 3.07, 16.5], [2.17, 3.07, 18.67], [0.0, 4.61, 18.67], [2.17, 0.0, 18.67], [0.0, 0.0, 20.85], [2.17, 1.54, 20.85], [0.0, 3.07, 20.85], [2.17, 3.07, 23.02], [0.0, 4.61, 23.02], [2.17, 0.0, 23.02], [-0.0, 18.44, 25.19], [2.17, 1.53, 25.18], [4.35, 3.06, 25.16], [2.17, 3.09, 27.32], [4.35, 4.65, 27.28], [2.17, 18.44, 27.35], [0.0, 0.09, 29.53], [2.17, 1.55, 29.43], [4.35, 3.13, 29.49], [4.35, 6.2, 7.94], [2.18, 7.69, 7.97], [4.35, 9.34, 7.66], [2.17, 9.21, 9.91], [0.0, 10.82, 9.97], [2.17, 6.14, 10.04], [0.0, 6.16, 12.18], [2.17, 7.69, 12.18], [4.35, 9.23, 12.13], [2.17, 9.22, 14.32], [0.0, 10.76, 14.32], [2.17, 6.15, 14.32], [0.0, 6.15, 16.5], [2.17, 7.69, 16.5], [0.0, 9.22, 16.5], [2.17, 9.22, 18.67], [0.0, 10.76, 18.67], [2.17, 6.15, 18.67], [0.0, 6.15, 20.85], [2.17, 7.69, 20.85], [0.0, 9.22, 20.85], [2.17, 9.22, 23.02], [0.0, 10.76, 23.02], [2.17, 6.15, 23.02], [-0.0, 6.17, 25.16], [2.17, 7.72, 25.19], [4.35, 9.25, 25.22], [2.17, 9.19, 27.43], [4.35, 10.75, 27.44], [2.17, 6.14, 27.31], [4.35, 6.11, 29.44], [2.17, 7.55, 29.57], [4.35, 9.18, 29.56], [4.35, 12.35, 7.94], [2.18, 13.84, 7.97], [4.35, 15.49, 7.66], [2.17, 15.36, 9.91], [0.0, 16.97, 9.97], [2.17, 12.29, 10.04], [0.0, 12.31, 12.18], [2.17, 13.84, 12.18], [4.35, 15.38, 12.13], [2.17, 15.37, 14.32], [0.0, 16.91, 14.32], [2.17, 12.3, 14.32], [0.0, 12.3, 16.5], [2.17, 13.84, 16.5], [0.0, 15.37, 16.5], [2.17, 15.37, 18.67], [0.0, 16.91, 18.67], [2.17, 12.3, 18.67], [0.0, 12.3, 20.85], [2.17, 13.84, 20.85], [0.0, 15.37, 20.85], [2.17, 15.37, 23.02], [0.0, 16.91, 23.02], [2.17, 12.3, 23.02], [-0.0, 12.3, 25.2], [2.17, 13.83, 25.2], [-0.0, 15.38, 25.2], [2.17, 15.38, 27.38], [-0.0, 16.93, 27.4], [2.17, 12.27, 27.36], [4.35, 12.33, 29.58], [2.17, 13.8, 29.44], [4.35, 15.36, 29.51], [0.01, 10.57, 42.76], [2.18, 13.13, 42.32], [2.19, 12.98, 39.26], [0.01, 10.87, 39.51], [0.01, 10.84, 36.29], [2.18, 13.24, 35.8], [2.17, 13.08, 32.05], [4.35, 10.94, 32.31], [0.01, 5.96, 42.76], [2.18, 8.52, 42.32], [2.19, 8.37, 39.26], [0.01, 6.26, 39.51], [0.01, 6.2, 36.37], [2.18, 8.64, 35.98], [2.17, 8.28, 32.33], [4.35, 6.32, 33.27], [0.01, 1.35, 42.76], [2.18, 3.91, 42.32], [2.19, 3.75, 39.26], [0.01, 1.64, 39.51], [0.01, 0.95, 36.17], [2.18, 3.87, 35.87], [2.17, 5.04, 31.23], [0.01, 2.89, 33.78], [0.01, 15.18, 42.76], [2.18, 17.74, 42.32], [2.19, 17.59, 39.26], [0.01, 15.48, 39.51], [0.01, 15.38, 36.37], [2.18, 17.49, 35.07], [2.18, 0.72, 32.01], [0.0, 16.91, 32.05]], "largest_force_eV_per_A": 0.062}, "notes_on_the_results": {"warnings": ["The slab of NbRuSb carries a field, by which its levels are put 0.17 eV lower at the interface than in its middle. The values are less sure for that.", "Alone, the slab of NbRuSb has states deep in its gap, as a face that isn't fully reconstructed does. Its bare levels, the dipole and the work may therefore be far from a real surface's, and so may the line-up where the crystals hardly bond.", "Bi has few states at its Fermi level, which its faces, strain or doping can therefore move, and it's calculated without spin–orbit coupling. On this k-mesh its slab shows a gap of 0.11 eV, within which that level is unsure, and the standard errors allow half of it.", "The joined cell has rearranged, moving an atom of Bi in Bi by 1.9 Å, and another search could end elsewhere."]}, "run_times": ["structure search with the learned potential PET-MAD and D3 (131 atoms): 139 s on 16 vCPUs (Intel Xeon).", "r²SCAN+rVV10 potentials and edges of a bulk crystal in our DFT code (3 atoms): 7 s on 16 vCPUs (Intel Xeon).", "HSE06 band edges of a bulk crystal in our DFT code (3 atoms): 9 s on 16 vCPUs (AMD EPYC).", "r²SCAN+rVV10 relaxation of a slab in our DFT code, 3 runs (32 to 131 atoms): 27 to 917 s each on 16 vCPUs (AMD EPYC, Intel Xeon).", "r²SCAN+rVV10 single point of a slab in our DFT code (131 atoms): 214 s on 60 vCPUs (AMD EPYC).", "r²SCAN+rVV10 single point of a slab in our DFT code, 2 runs (32 to 99 atoms): 25 to 317 s each on 16 vCPUs (AMD EPYC)."]}